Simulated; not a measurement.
{"property": "nucleation of a metal on a surface: a small cluster, flat against heaped", "metal": "Zn", "atoms": 5, "substrate": "Ag(111)", "series": ["Zn clusters on Ag(111), by the number of atoms", "Clusters of 5 atoms on Ag(111), by the metal", "Clusters of 5 Zn atoms, by the substrate"], "slab": "The slab was cut from the bulk crystal, and its lowest 32 atoms are held. Its cell has 64 atoms.", "method": "Plane-wave PAW DFT, with a dipole correction, a 3×3 k-mesh and 0.15 eV of Gaussian smearing, from which the energies are extrapolated to none. r²SCAN+rVV10 (cutoff 450 eV) chose the structures. RPBE (420 eV) and PBEsol (420 eV) relaxed those again wherever they give a value, with no wider search. Each of these has its own lattice constant. In the DFT code each final energy had a search for lower electronic states with collinear spins, which doesn't try every magnetic order. There is no spin–orbit, zero-point or thermal term, and no vibrations were calculated. The free atom is in each method's lowest state, which needn't be the real atom's.", "search": "The learned potentials PET-MAD-S v1.6.0 and PET-OMat-S v1.0.0 (with D3) relaxed 200 random, grown and altered starts, and any that split or came within 4.3 Å of its periodic image was dropped. r²SCAN+rVV10 at 450 eV on a 2×2 k-mesh shifted off Γ began to relax 15 of their low structures, and went on with 5, of which 3 had the full settings. A potential also chose some of the relaxations' steps, but every structure here ends on DFT's own forces (at most 0.06 eV/Å, or 0.08 in the other relaxed methods).", "definitions": "A cluster is heaped if an atom sits on top of others, or stands over 1.2 Å above one and clearly further from the slab, so an upright one counts. Any other is called flat, and can be tilted, puckered or even three-dimensional. Either may be a saddle. One under which a bond of the slab has parted counts apart, as reacted. Reactions, alloying and defects weren't searched for. But for their difference, the energies are of the lower of flat and heaped, and a positive binding is a gain.", "known_errors": "This method missed our own marks against measurements. In r²SCAN+rVV10, dimers' binding on metals had a median error of 47% (0.09 eV; always guessing the measured median gives 34%), too strong in 6 of 14, with the right sign in 10 of 11 changes over 0.1 eV. Lone atoms' binding, nearly all on metals, had a median error of 26% (0.53 eV; always guessing the measured median gives 15%), too strong in 21 of 26, with the right sign in 48 of 62 changes over 0.1 eV. Whether the flat cluster of six is the lower gave the observed wetting in 50 of 59 pairs, and wrongly said 'wets' in 9 and 'does not wet' in 0, while guessing that metals alone are wetted gets 50. No nitride, silica or passivated face was among these. A search of twice the effort from another seed, on 25 random pairs of this sort, ended over 0.1 eV lower for 8 of 129 structures and as much higher for 1 (by at most 1.2 eV, or 11% of that one's binding against free atoms). It found 6 forms that the first hadn't, and missed 3. With a denser mesh (and a metal one layer thicker) or a wider sheet, the binding per atom of 12 clusters of four against free atoms moved by at most 0.09 eV (2%). Heaped less flat moved by at most 0.11 eV (10% of its mean size), but for one case whose new search missed the lowest heap, by 2.0 eV.", "energies_eV": {"heaped less flat, for the whole cluster (positive if flat is lower)": {"r²SCAN+rVV10": 0.17, "RPBE": 0.06, "PBEsol": 0.16}, "binding per atom, against lone adatoms": {"r²SCAN+rVV10": 0.27, "RPBE": 0.17, "PBEsol": 0.19}, "binding of the last atom, against a lone adatom": {"r²SCAN+rVV10": 0.52, "RPBE": 0.34, "PBEsol": 0.41}, "energy per atom over the bulk metal": {"r²SCAN+rVV10": 0.34, "RPBE": 0.22, "PBEsol": 0.28}, "binding per atom, against free atoms": {"r²SCAN+rVV10": 1.35, "RPBE": 0.52, "PBEsol": 1.3}, "binding against two clusters, of 3 and 2 atoms": {"r²SCAN+rVV10": 0.61, "RPBE": 0.38, "PBEsol": 0.51}}, "agreement_on_the_sign": {"heaped less flat, for the whole cluster (positive if flat is lower)": "all 3 methods agree", "binding per atom, against lone adatoms": "all 3 methods agree"}, "structures_in_r²SCAN+rVV10": {"surface_cell_ang": [[11.53, 0.0], [5.77, 9.99]], "flat": {"shape": "planar", "raised_atoms": 0, "distances_between_neighbours_ang": [2.59, 2.59, 2.63, 2.63, 2.65, 2.66, 2.66], "each_atom's_nearest_in_the_slab_ang": ["Ag 2.68, Ag 2.68, Ag 2.71", "Ag 2.68, Ag 2.68, Ag 2.71", "Ag 2.59, Ag 2.64, Ag 2.72", "Ag 2.74, Ag 2.74, Ag 2.87", "Ag 2.59, Ag 2.64, Ag 2.72"], "heights_over_the_clean_slab's_highest_atom_but_H_ang": [2.04, 2.04, 2.04, 2.13, 2.04], "largest_move_of_a_slab_atom_but_H_ang": 0.2, "bader_charge_e": 0.57, "atoms'_Hirshfeld_moments_muB": [0.0, 0.0, 0.0, 0.0, 0.0], "moment_of_the_cell_muB": 0.0, "work_function_eV": 4.27, "binding_within_the_cluster_lifted_off_and_frozen_eV": 0.93, "binding_of_that_frozen_cluster_to_the_slab_eV": 5.82, "distance_to_its_periodic_image_ang": 6.3, "atoms_from_its_middle_ang": ["Zn -0.51 -1.82 -0.02", "Zn -1.84 0.47 -0.02", "Zn -0.55 2.72 -0.02", "Zn 0.82 0.48 0.07", "Zn 2.08 -1.84 -0.02"], "nearest_slab_atoms_ang": ["Ag 2.33 -0.29 -2.08", "Ag 0.91 2.16 -2.08", "Ag -2.13 2.17 -2.07", "Ag 0.81 -2.93 -2.07", "Ag -0.62 -0.36 -2.26", "Ag -3.51 -0.35 -1.98", "Ag -2.06 -2.86 -1.98", "Ag 3.70 -2.84 -1.95", "Ag -0.61 4.63 -1.95"]}, "heaped": {"shape": "three-dimensional", "raised_atoms": 1, "distances_between_neighbours_ang": [2.49, 2.49, 2.49, 2.49, 2.83, 2.84, 3.13, 3.16], "each_atom's_nearest_in_the_slab_ang": ["Ag 2.64, Ag 2.64, Ag 2.67", "Ag 2.64, Ag 2.64, Ag 2.66", "Ag 3.73", "Ag 2.64, Ag 2.65, Ag 2.66", "Ag 2.64, Ag 2.64, Ag 2.66"], "heights_over_the_clean_slab's_highest_atom_but_H_ang": [2.04, 2.04, 3.34, 2.03, 2.03], "largest_move_of_a_slab_atom_but_H_ang": 0.09, "bader_charge_e": 0.62, "atoms'_Hirshfeld_moments_muB": [0.0, 0.0, 0.0, 0.0, 0.0], "moment_of_the_cell_muB": 0.0, "work_function_eV": 4.17, "binding_within_the_cluster_lifted_off_and_frozen_eV": 1.06, "binding_of_that_frozen_cluster_to_the_slab_eV": 5.52, "distance_to_its_periodic_image_ang": 7.4, "atoms_from_its_middle_ang": ["Zn 0.65 -2.01 -0.26", "Zn 2.08 0.43 -0.26", "Zn 0.00 0.01 1.05", "Zn -0.66 2.02 -0.26", "Zn -2.07 -0.45 -0.27"], "nearest_slab_atoms_ang": ["Ag -0.72 3.76 -2.24", "Ag -0.73 -1.28 -2.39", "Ag -3.62 -1.26 -2.25", "Ag 3.63 1.24 -2.23", "Ag 0.74 -3.77 -2.23", "Ag 0.74 1.26 -2.38", "Ag -2.19 1.26 -2.30", "Ag 2.21 -1.28 -2.30"]}}, "lone_adatom": {"binding_against_the_free_atom_eV": {"r²SCAN+rVV10": 1.08, "RPBE": 0.35, "PBEsol": 1.11}, "in_r²SCAN+rVV10": {"each_atom's_nearest_in_the_slab_ang": ["Ag 2.61, Ag 2.61, Ag 2.61"], "heights_over_the_clean_slab's_highest_atom_but_H_ang": [1.96], "largest_move_of_a_slab_atom_but_H_ang": 0.05, "bader_charge_e": 0.19, "atoms'_Hirshfeld_moments_muB": [0.0], "moment_of_the_cell_muB": 0.0, "work_function_eV": 4.23}}, "free_atom's_unpaired_electrons": {"r²SCAN+rVV10": 0.0, "RPBE": 0.0, "PBEsol": 0.0}, "bulk_metal_cohesive_energy_eV": {"r²SCAN+rVV10": 1.69, "RPBE": 0.74, "PBEsol": 1.58}, "clean_slab_in_r²SCAN+rVV10": {"work_function_eV": 4.53}, "other_runs": "Those of the lone adatom, the clean slab and the other references are in this pair's record of two atoms, and each smaller cluster's in its own.", "run_times": ["search for a cluster's structures on the learned potential PET-MAD-S v1.6.0 (69 atoms): 369 s on 8 vCPUs (AMD EPYC).", "search for a cluster's structures on the learned potential PET-OMat-S v1.0.0 (69 atoms): 211 s on 8 vCPUs (AMD EPYC).", "r²SCAN+rVV10 points of a first look at a cluster (first steps chosen on PET-MAD-S v1.6.0, corrected to them), in the DFT code, 8 runs (69 atoms): 17 to 20 s each on one H100.", "r²SCAN+rVV10 points of a first look at a cluster (first steps chosen on PET-OMat-S v1.0.0, corrected to them), in the DFT code, 7 runs (69 atoms): 15 to 22 s each on one H100.", "r²SCAN+rVV10 points that relax a cluster, with the search for lower states (first steps chosen on PET-MAD-S v1.6.0, corrected to them), in the DFT code (69 atoms): 36 s on one H100.", "r²SCAN+rVV10 points that relax a cluster, with the search for lower states (first steps chosen on PET-OMat-S v1.0.0, corrected to them), in the DFT code, 2 runs (69 atoms): 35 to 36 s each on one H100.", "RPBE points that relax a cluster, with the search for lower states (first steps chosen on PET-MAD-S v1.6.0, corrected to them), in the DFT code (69 atoms): 28 s on one H100.", "PBEsol points that relax a cluster, with the search for lower states (first steps chosen on PET-MAD-S v1.6.0, corrected to them), in the DFT code (69 atoms): 26 s on one H100.", "r²SCAN+rVV10 single points of a cluster lifted off its slab, with the search for lower states, in the DFT code, 2 runs (5 atoms): 9 s each on one H100.", "RPBE points that relax a cluster, with the search for lower states (first steps chosen on PET-OMat-S v1.0.0, corrected to them), in the DFT code (69 atoms): 26 s on one H100.", "PBEsol points that relax a cluster, with the search for lower states (first steps chosen on PET-OMat-S v1.0.0, corrected to them), in the DFT code (69 atoms): 24 s on one H100."]}